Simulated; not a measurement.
{"formula": "Fr2ZrS3", "space_group": "Cmcm", "property": "band gap", "method": {"name": "HSE06, without phonons or spin–orbit coupling, but for the values that name the coupling", "program": "dft", "known_error": "In our tests on 150 semiconductors to which it gave 1 to 4 eV, HSE06 missed the measured gap by 0.3 eV on average, and was up to about 1 eV too narrow in ionic ones."}, "notes": ["The change that spin–orbit coupling makes to the gap is from HSE06 made self-consistent with it.", "Coordinates of k are in the reciprocal axes of the conventional cell.", "The remaining notes are on the crystal's structure and ground state.", "Nearly all the compounds of Fr from which the hull is built are copies of like elements' compounds, so a missing competing phase is likelier than usual."], "structure": {"cell": {"a": 12.953, "b": 9.289, "c": 6.865}, "sites": [["Fr", "8g", 0.1563, 0.1584, 0.25], ["Zr", "4c", 0, 0.581, 0.25], ["S", "4c", 0, 0.8355, 0.25], ["S", "8e", 0.3685, 0, 0]], "relaxed_in": "r²SCAN+rVV10", "starting_structure": "a guess, made by putting other elements into another crystal's structure, with its cell estimated from like compounds, by learned potentials and a fit to DFT's volumes"}, "values": {"band_gap_eV": 2.76, "gap_type": "direct", "valence_top_at": "zone-boundary point k = (1, 0, 0)", "conduction_bottom_at": "zone-boundary point k = (1, 0, 0)", "least_direct_gap_eV": 2.76, "band_gap_with_spin_orbit_eV": 2.76, "least_direct_gap_with_spin_orbit_eV": 2.76}, "ground_state": {"method": "r²SCAN+rVV10", "program": "dft", "energy_above_hull_meV_per_atom": 0, "band_gap_eV": 2.18, "band_gap_with_spin_orbit_eV": 2.17, "magnetic_order": "none"}, "run_times": {"this_property": ["HSE06 single point with band energies, 2 runs (12 atoms): 18 s (3×3×3 k-mesh, bands at 1 k-point) and 24 s (36 k-points, bands at 3 k-points) on 32 vCPUs (Intel Xeon).", "HSE06+SOC single point with band energies (12 atoms, 3×3×3 k-mesh, bands at 1 k-point): 2.7 h on 16 vCPUs (Intel Xeon).", "Together these used 43 vCPU-hours."]}}